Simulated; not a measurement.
{"formula": "Ba2As2Te5", "space_group": "P2_1", "property": "orbital make-up of the electronic states", "method": {"name": "r²SCAN+rVV10, with Löwdin's projections of the states", "program": "our DFT code", "known_error": "In our tests on 61 crystals, our DFT code and VASP agreed within 0.05 eV on a centre and 1 point on a share nine times in ten, but another choice of orbitals often changes a share by 10 to 60% of itself, and typically moves a centre by 0.1 eV, or by 0.3 for an early metal's d and 0.7 for a metal's p."}, "notes": ["Our DFT code projects the states on free atoms' orbitals, made orthogonal by Löwdin's method, and our own script averages over energy, so counts and shares are approximate.", "A shell's centre is the mean energy of the middle 80% of its filled states, over all its element's atoms, and its marks are the means around their 10% and 90% points. Its count includes its share of the bonds, so a formally empty shell has one too.", "Energies are from the valence-band top, and states are counted down to −17 eV. A shell may have gaps between its marks, so its centre is a mean and needn't be a level. Weight in a distant band can pull a mark far out, and the centre too.", "The shares of the highest filled and the lowest empty state are means over any states that are degenerate with them. Those within 0.3 eV can differ, since a flatter band nearby can outweigh that state.", "The rest of the states lies in shells that aren't named, such as most elements' outer s, or in no orbital, as between the atoms. Most metals' empty p shells aren't projected on, so their neighbours' counts and shares take in part of that weight.", "The empty d shell of Ba is projected on for the shares, and not for the counts.", "The d shell of Ba is wide enough to take in part of the neighbours' states, so its weight in the filled states can be too high.", "These states are calculated without spin–orbit coupling, which would split Ba 5p and Te 5p."], "caution": "The crystal's structure or ground state is in some doubt; see the notes after the results.", "values": {"filled_shells": {"Ba 5p": {"electrons_per_atom": 6.0, "centre_eV": -13.22, "lower_mark_eV": -13.5, "upper_mark_eV": -12.7}, "As 4s": {"electrons_per_atom": 1.8, "centre_eV": -10.87, "lower_mark_eV": -13.6, "upper_mark_eV": -4.6}, "As 4p": {"electrons_per_atom": 3.1, "centre_eV": -3.89, "lower_mark_eV": -9.3, "upper_mark_eV": -1.3}, "Te 5s": {"electrons_per_atom": 1.9, "centre_eV": -10.5, "lower_mark_eV": -12.9, "upper_mark_eV": -7.4}, "Te 5p": {"electrons_per_atom": 4.6, "centre_eV": -2.04, "lower_mark_eV": -4.8, "upper_mark_eV": -0.7}}, "shares_within_0.3_eV_of_the_valence_band_top_percent": {"Te 5p": 77, "As 4p": 12, "Ba 5d": 3, "As 4s": 3, "Te 5s": 1, "the rest": 3}, "shares_within_0.3_eV_of_the_conduction_band_bottom_percent": {"Te 5p": 43, "As 4p": 34, "As 4s": 8, "Ba 5d": 6, "Te 5s": 4, "the rest": 5}, "shares_of_the_highest_filled_state_percent": {"Te 5p": 74, "As 4p": 16, "Ba 5d": 4, "Te 5s": 2, "As 4s": 1, "the rest": 2}, "shares_of_the_lowest_empty_state_percent": {"Te 5p": 45, "As 4p": 32, "As 4s": 10, "Ba 5d": 6, "Te 5s": 3, "the rest": 5}}, "structure": {"cell": {"a": 9.91, "b": 13.246, "c": 10.715, "beta": 117.32}, "sites": [["Ba", "2a", 0.0798, 0, 0.1427], ["Ba", "2a", 0.1772, 0.3447, 0.3442], ["Ba", "2a", 0.3266, 0.8429, 0.6456], ["Ba", "2a", 0.4158, 0.4924, 0.8421], ["As", "2a", 0.0375, 0.5694, 0.5067], ["As", "2a", 0.212, 0.2694, 1.0005], ["As", "2a", 0.2245, 0.1498, 0.7455], ["As", "2a", 0.3901, 0.6938, 0.2596], ["Te", "2a", 0.0573, 0.3831, 0.6121], ["Te", "2a", 0.0633, 0.75, 0.0242], ["Te", "2a", 0.1126, 0.6684, 0.7392], ["Te", "2a", 0.2016, 0.9782, 0.8623], ["Te", "2a", 0.2725, 0.5958, 0.4633], ["Te", "2a", 0.2999, 0.4516, 0.1067], ["Te", "2a", 0.332, 0.1079, 0.5641], ["Te", "2a", 0.3772, 0.1716, 0.237], ["Te", "2a", 0.4388, 0.8742, 0.3719], ["Te", "2a", 0.4974, 0.7214, 0.0693]], "relaxed_in": "r²SCAN+rVV10", "starting_structure": "a guess, made by putting other elements into another crystal's structure, and relaxing or resizing it with learned potentials"}, "ground_state": {"method": "r²SCAN+rVV10", "program": "our DFT code", "energy_above_hull_meV_per_atom": 6, "magnetic_order": "none"}, "notes_on_the_results": {"notes": ["The highest energy at which Ba 5p holds most of the states is −12.96 eV, and the next band begins 0.20 eV above that.", "The remaining notes are on the crystal's structure and ground state.", "The ground state's band edges weren't searched for again with spin–orbit coupling, so its gap with that may be too wide.", "In r²SCAN+rVV10, a gap as narrow as this crystal's is often half the real one, or less."]}, "run_times": {"this_property": ["Our DFT code, r²SCAN+rVV10 single point with density of states, 2 runs (36 atoms, 36 k-points, 210-point k-mesh for the density of states): 16 to 22 min each on 16 vCPUs (Intel Xeon).", "Of these, the runs added for the analysis of the shells (methods run: r²SCAN+rVV10) used 4.3 vCPU-hours.", "Of these, the runs added for the analysis of the band edges (methods run: r²SCAN+rVV10) used 5.9 vCPU-hours.", "A calculation may also rest on runs that weren't added for it."]}}